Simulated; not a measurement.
{"formula": "Mg3Si2As4", "space_group": "C2/c", "property": "orbital make-up of the electronic states", "method": {"name": "r²SCAN, with Löwdin's projections of the states", "program": "our DFT code", "known_error": "In our tests on 61 crystals, our DFT code and VASP agreed within 0.05 eV on a centre and 1 point on a share nine times in ten, but another choice of orbitals often changes a share by 10 to 60% of itself, and typically moves a centre by 0.1 eV, or by 0.3 for an early metal's d and 0.7 for a metal's p."}, "notes": ["Our DFT code projects the states on free atoms' orbitals, made orthogonal by Löwdin's method, and our own script averages over energy, so counts and shares are approximate.", "A shell's centre is the mean energy of the middle 80% of its filled states, over all its element's atoms, and its marks are the means around their 10% and 90% points. Its count includes its share of the bonds, so a formally empty shell has one too.", "Energies are from the valence-band top, and states are counted down to −17 eV. A shell may have gaps between its marks, so its centre is a mean and needn't be a level. Weight in a distant band can pull a mark far out, and the centre too.", "The shares of the highest filled and the lowest empty state are means over any states that are degenerate with them. Those within 0.3 eV can differ, since a flatter band nearby can outweigh that state."], "caution": "Some of these results are doubtful; see the notes after them.", "values": {"filled_shells": {"Si 3p": {"electrons_per_atom": 2.5, "centre_eV": null, "lower_mark_eV": null, "upper_mark_eV": -1.4}, "As 4s": {"electrons_per_atom": 1.7, "centre_eV": -10.38, "lower_mark_eV": -12.5, "upper_mark_eV": -4.9}, "As 4p": {"electrons_per_atom": 4.3, "centre_eV": -2.53, "lower_mark_eV": -5.7, "upper_mark_eV": -0.6}}, "shares_within_0.3_eV_of_the_valence_band_top_percent": {"As 4p": 87, "Si 3p": 5, "As 4s": 1, "the rest": 7}, "shares_within_0.3_eV_of_the_conduction_band_bottom_percent": {"As 4p": 22, "Si 3p": 13, "As 4s": 6, "the rest": 60}, "shares_of_the_highest_filled_state_percent": {"As 4p": 93, "Si 3p": 2, "As 4s": 1, "the rest": 4}, "shares_of_the_lowest_empty_state_percent": {"As 4p": 15, "Si 3p": 11, "As 4s": 6, "the rest": 68}}, "structure": {"cell": {"a": 8.523, "b": 15.453, "c": 6.659, "beta": 122.87}, "sites": [["Mg", "4e", 0, 0.0562, 0.25], ["Mg", "4e", 0, 0.3248, 0.25], ["Mg", "4e", 0, 0.5636, 0.25], ["Si", "8f", 0.1605, 0.1764, 0.8474], ["As", "8f", 0.2468, 0.3073, 0.7474], ["As", "8f", 0.2479, 0.4448, 0.2619]], "relaxed_in": "r²SCAN", "starting_structure": "a guess, made by putting other elements into another crystal's structure, and relaxing or resizing it with learned potentials"}, "ground_state": {"method": "r²SCAN", "program": "our DFT code", "energy_above_hull_meV_per_atom": 79, "magnetic_order": "none"}, "notes_on_the_results": {"notes": ["Part of Si 3p lies far down, among the s bands, which pull its lower mark down to −11.3 eV, and can pull its centre too, which comes out at −5.18 eV, so neither is given as a value.", "The rest of the states lies in shells that aren't named, such as most elements' outer s, or in no orbital, as between the atoms. At the conduction-band bottom it is so large that the named shells are a poor description. Most metals' empty p shells aren't projected on, so their neighbours' counts and shares take in part of that weight.", "The remaining notes are on the crystal's structure and ground state.", "At its size, the gap in r²SCAN is typically 20 to 40% too narrow, by our tests, and can be under half the real one."]}, "run_times": {"this_property": ["Our DFT code, r²SCAN single point with density of states (18 atoms, 5×5×5 k-mesh, 10×10×10 k-mesh for the density of states): 68 s on 16 vCPUs (AMD EPYC)."]}}